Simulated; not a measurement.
{"material": "I4₁/amd YSi₂(103) on C2/m AlNbO₄(001)", "family": "metals on semiconductors and insulators", "design": {"substrate": "AlNbO4", "film": "YSi2", "fit": 1}, "method": "One abrupt interface between two stoichiometric slabs in vacuum, at 0 K, with the film strained to the substrate. Indices are on the axes of each space group's standard setting. Each crystal was relaxed beforehand in r²SCAN+rVV10 in VASP. The learned potential PET-MAD ranked its faces and endings, and with D3 chose the arrangement, and but for magnetic metals and some other magnets set the film's thinning and inner displacements and each slab's far face, which DFT holds as they are. r²SCAN+rVV10 in our DFT code (PAW, 480 eV, dipole correction) relaxed up to 6 Å on each side of the interface, and the same atoms of each slab alone, for up to three pairs of endings. The values are those of the pair with the highest work of separation less the cost of its two cuts, which is the potential's less what the bare slabs gain in DFT. Band edges are those of the unstrained bulk crystals in HSE06, plus any spin–orbit shift from r²SCAN in VASP, lined up by the atoms' potentials in each slab's middle, and followed to the interface along any field there.", "check_against_measurements": {"summary": "The barriers were compared with published measurements on 249 pairs, whatever face was measured and with a pair's two barriers related by its measured gap, and were 0.45 eV off for electrons and 0.53 for holes (root mean square), with the largest misses on wide gaps. Their differences between two substrates under one metal beat predicting none, though for electrons only narrowly without the gaps of over 5 eV, but those between two metals on one substrate didn't: they were 0.44 eV off against 0.38, though 70% of those measured at 0.2 eV or more had the right sign. The works were compared with those of 62 pairs, mostly from liquid drops on ceramics or glass and then raised by 28% (the median by which the solid metals' calculated surface energies exceed their liquids' measured surface tensions), and were 0.76 J/m² too high on average, most of all on nitrides, SiC and diamond, and their differences were worse than predicting none (1.04 against 0.54 J/m²). The dipole is unchecked. Where two metals' barriers were calculated to differ by 0.65 eV or more, the measured difference was typically a third of that, so a ranking of metals is the calculation's, and may not hold in real contacts. The 25 electron barriers that were calculated at 0.6 eV or less, with 1.5 eV or more for holes, were 0.5 eV too low on average. About a fifth of the library was added after this comparison: most of its magnets, ordered alloys and semimetals, every crystal of over 24 atoms, and those with Pr, Nd or a noble gas. Eleven electron barriers with those metals, seven of them Cr's, were then 0.77 eV off, or 0.43 without Cr on BN, which was 2.2 eV too low. Three more were stopped unfinished.", "properties": {"electron barrier": {"bar": "missed, with an error in a change of substrate of 0.63 eV, against a bar of 0.40 and 1.31 for predicting no change", "least_change_taken_as_resolved": "0.65 eV"}, "hole barrier": {"bar": "missed, with an error in a change of substrate of 0.80 eV, against a bar of 0.40 and 1.71 for predicting no change", "least_change_taken_as_resolved": "0.8 eV"}}, "failed": {"a barrier's change between two metals on one substrate": "an error of 0.44 eV, against a bar of 0.40 and 0.38 for predicting no change", "work of separation": "an error in a change of 1.04 J/m², against a bar of 0.45 and 0.54 for predicting no change"}}, "known_limit": "Against measurements of liquid metals on crystals with a gap, this method's works of separation did worse than predicting no change. They are those of ideal, clean faces, and can be many times the measured ones, above all on diamond, SiC and nitrides. Our DFT code often warns that a k-mesh, which is shifted off Γ, lacks the crystal's symmetry. For 107 bulk crystals with that warning, the HSE06 gaps were within 0.1 eV of VASP's. Its effect on the slabs is untested.", "warnings": ["Nothing tests how far the two crystals would react in time, or whether this interface could be grown. Other faces, endings or oxygen contents can give very different values."], "substrate": {"formula": "AlNbO4", "space_group": "C2/m", "lattice_lengths_A": [12.107, 3.755, 6.469], "face": "(001)", "cells_in_the_ending": 1, "outer_planes_before_relaxing": "AlO₂, NbO at 0.5 Å, O at 2.1 Å, O at 2.4 Å", "on_the_relaxed_bare_face": "each element's outermost atom lies at a depth of 0.0 Å for O, 0.4 Å for Al and 0.6 Å for Nb", "hse06_gap_eV": 5.12, "r2scan_rvv10_gap_without_spin_orbit_coupling_eV": 4.04, "spin_orbit_coupling_included": true, "bare_ionisation_energy_eV": 8.36, "bare_electron_affinity_eV": 3.25}, "film": {"formula": "YSi2", "space_group": "I4_1/amd", "lattice_lengths_A": [3.953, 3.953, 14.593], "face": "(103)", "cells_in_the_ending": 1, "outer_planes_before_relaxing": "Si, YSi at 0.8 Å, YSi at 1.6 Å, Si at 2.3 Å", "on_the_relaxed_bare_face": "each element's outermost atom lies at a depth of 0.0 Å for Si and 0.9 Å for Y", "note": "The lattice lengths are the unstrained crystal's, and the bare levels the strained film's.", "bare_work_function_eV": 4.36}, "fit": "3 cells of YSi₂(103) on 5 of AlNbO₄(001), with [33-1] along [1-50], in 113.7 Å² and 252 atoms; the film is strained by +2.1% and −0.2% in the plane and −0.9% along its normal", "values": {"electron_barrier_eV": 0.46, "hole_barrier_eV": 4.66, "work_of_separation_J_per_m2": 0.45, "shortest_distance_across_A": 1.92, "interface_dipole_eV": 0.65}, "standard_errors": {}, "definitions": {"electron_barrier_eV": "The substrate's conduction edge less the Fermi level.", "hole_barrier_eV": "The Fermi level less the substrate's valence edge.", "work_of_separation_J_per_m2": "The energy to part the interface into two relaxed slabs, with the film still strained.", "shortest_distance_across_A": "The shortest distance between an atom of the substrate and one of the film.", "interface_dipole_eV": "How far joining raises the film's levels against the substrate's, from where a common vacuum level puts them."}, "search": ["the learned potential PET-MAD, with D3's dispersion, relaxed 32 placings, and has a work of separation of 0.53 J/m² for this one", "AlNbO₄ ends, before relaxing and in one cell of its face, in AlO₂, NbO at 0.5 Å, O at 2.1 Å, O at 2.4 Å", "YSi₂ ends, before relaxing and in one cell of its face, in Si, YSi at 0.8 Å, YSi at 1.6 Å, Si at 2.3 Å"], "other_endings": [], "bonding": "shortest distance across 1.92 Å (Si–O, the film's atom first); contacts within 1.17 times their covalent radii and 0.7 Å of both atoms' shortest: Si–O 0.9 per nm² at 1.92 Å, Y–O 2.6 per nm² at 2.47–2.78 Å", "structure": {"cell_A": [[-9.387, -6.054, 0.0], [9.387, -6.054, 0.0], [0.0, 0.0, 43.2]], "symbols": "O O Al O Nb O O Nb O Al O O O O Al O Nb O O Nb O Al O O O O Al O Nb O O Nb O Al O O O O Al O Nb O O Nb O Al O O O O Al O Nb O O Nb O Al O O O O Al O Nb O O Nb O Al O O O O Al O Nb O O Nb O Al O O O O Al O Nb O O Nb O Al O O O O Al O Nb O O Nb O Al O O O O Al O Nb O O Nb O Al O O O O Al O Nb O O Nb O Al O O O O Al O Nb O O Nb O Al O O O O Al O Nb O O Nb O Al O O O O Al O Nb O O Nb O Al O O O O Al O Nb O O Nb O Al O O Si Si Y Y Si Si Si Si Y Y Si Si Si Si Y Y Si Si Si Si Y Y Si Si Si Si Y Y Si Si Si Si Y Y Si Si Si Si Y Y Si Si Si Si Y Y Si Si Si Si Y Y Si Si Si Si Y Y Si Si Si Si Y Y Si Si Si Si Y Y Si Si", "substrate_atoms": 180, "positions_from_the_learned_potential_A": [[-3.76, -4.01, 6.51], [3.76, -7.83, 6.65], [5.63, -8.27, 6.89], [5.63, -6.28, 6.77], [-3.76, -5.75, 7.16], [5.63, -8.37, 8.68], [-3.76, -5.62, 8.95], [5.63, -8.22, 10.47], [3.75, -7.7, 10.66], [-3.75, -5.76, 10.8], [5.63, -6.11, 11.02], [-3.76, -3.94, 11.05], [5.63, -8.06, 12.75], [-3.75, -5.88, 12.78], [5.63, -6.23, 12.99], [-5.63, -4.3, 13.16], [-3.75, -3.77, 13.36], [5.63, -6.39, 14.82], [-3.75, -3.63, 15.15], [5.63, -6.24, 16.6], [-3.75, -5.72, 16.81], [-3.75, -3.78, 16.98], [-5.63, -4.13, 17.19], [5.63, -8.01, 17.22], [5.64, -6.07, 18.97], [-3.76, -3.9, 18.95], [-5.62, -4.23, 19.13], [3.76, -8.35, 19.29], [5.63, -7.84, 19.53], [-5.57, -4.29, 21.04], [5.59, -7.71, 21.35], [-5.64, -4.19, 22.81], [-3.75, -3.69, 23.41], [5.8, -7.78, 23.12], [3.69, -8.14, 23.36], [-5.76, -6.01, 23.33], [-0.0, -4.01, 6.51], [-1.88, -1.78, 6.65], [0.0, -2.21, 6.89], [0.0, -0.22, 6.77], [-0.0, -5.75, 7.16], [-0.0, -2.32, 8.68], [-0.0, -5.62, 8.95], [-0.0, -2.17, 10.47], [-1.88, -1.65, 10.66], [-0.0, -5.76, 10.8], [0.0, -0.05, 11.02], [-0.0, -3.94, 11.05], [0.0, -2.0, 12.75], [-0.0, -5.88, 12.78], [0.0, -0.18, 12.99], [-1.88, -4.3, 13.16], [-0.0, -3.77, 13.36], [0.0, -0.33, 14.82], [0.0, -3.63, 15.15], [0.0, -0.19, 16.6], [0.0, -5.72, 16.81], [-0.0, -3.78, 16.98], [-1.88, -4.13, 17.19], [-0.0, -1.96, 17.22], [0.0, -0.01, 18.9], [-0.01, -3.91, 18.96], [-1.89, -4.24, 19.15], [-1.89, -2.3, 19.33], [0.0, -1.79, 19.44], [-1.99, -4.37, 21.03], [0.04, -1.64, 21.23], [-1.87, -4.27, 22.81], [-0.0, -3.75, 22.96], [0.0, -1.76, 22.98], [-1.81, -2.15, 23.26], [-1.91, -6.02, 23.4], [3.75, -4.01, 6.51], [1.88, -1.78, 6.65], [-5.63, -8.27, 6.89], [-5.63, -6.28, 6.77], [3.75, -5.75, 7.16], [-5.63, -8.37, 8.68], [3.75, -5.62, 8.95], [-5.64, -8.22, 10.47], [1.88, -1.65, 10.66], [3.75, -5.76, 10.8], [-5.63, -6.11, 11.02], [3.75, -3.94, 11.05], [-5.63, -8.06, 12.75], [3.75, -5.88, 12.78], [-5.63, -6.23, 12.99], [1.88, -4.3, 13.16], [3.75, -3.77, 13.36], [-5.63, -6.39, 14.82], [3.75, -3.63, 15.15], [-5.63, -6.24, 16.6], [3.75, -5.72, 16.81], [3.75, -3.78, 16.98], [1.88, -4.13, 17.19], [-5.63, -8.01, 17.22], [-5.64, -6.06, 18.96], [3.76, -3.92, 18.97], [1.88, -4.25, 19.14], [1.89, -2.33, 19.31], [-5.63, -7.84, 19.5], [1.87, -4.46, 21.01], [-5.59, -7.69, 21.3], [1.86, -4.3, 22.78], [3.76, -3.69, 22.92], [-5.77, -7.84, 23.07], [1.82, -2.21, 23.35], [1.76, -6.01, 23.54], [1.88, -10.06, 6.51], [0.0, -7.83, 6.65], [1.88, -8.27, 6.89], [1.88, -6.28, 6.77], [-7.51, -5.75, 7.16], [1.88, -8.37, 8.68], [-7.51, -5.62, 8.95], [1.87, -8.22, 10.47], [-0.0, -7.7, 10.66], [-7.51, -5.76, 10.8], [1.88, -6.11, 11.02], [1.88, -9.99, 11.05], [1.88, -8.06, 12.75], [-7.51, -5.88, 12.78], [1.88, -6.23, 12.99], [-0.0, -10.35, 13.16], [1.88, -9.82, 13.36], [1.88, -6.39, 14.82], [1.88, -9.68, 15.15], [1.88, -6.24, 16.6], [-7.51, -5.72, 16.81], [1.88, -9.84, 16.98], [-0.0, -10.19, 17.19], [1.88, -8.01, 17.22], [1.87, -6.07, 18.91], [1.88, -9.95, 18.95], [0.0, -10.3, 19.11], [-0.0, -8.35, 19.33], [1.88, -7.84, 19.47], [0.01, -10.45, 20.95], [1.95, -7.66, 21.26], [0.0, -10.33, 22.72], [1.87, -9.77, 23.15], [1.77, -7.77, 23.02], [-0.0, -8.21, 23.12], [0.03, -12.07, 23.31], [-1.88, -10.06, 6.51], [-3.75, -7.83, 6.65], [-1.88, -8.27, 6.89], [-1.88, -6.28, 6.77], [7.51, -5.75, 7.16], [-1.88, -8.37, 8.68], [7.51, -5.62, 8.95], [-1.88, -8.22, 10.47], [-3.76, -7.7, 10.66], [7.51, -5.76, 10.8], [-1.88, -6.11, 11.02], [-1.88, -9.99, 11.05], [-1.88, -8.06, 12.75], [7.51, -5.88, 12.78], [-1.88, -6.23, 12.99], [5.63, -4.3, 13.16], [-1.88, -9.82, 13.36], [-1.88, -6.39, 14.82], [-1.88, -9.68, 15.15], [-1.88, -6.24, 16.6], [7.51, -5.72, 16.81], [-1.88, -9.84, 16.98], [5.63, -4.13, 17.19], [-1.88, -8.01, 17.22], [-1.88, -6.07, 18.95], [-1.88, -9.96, 18.95], [5.64, -4.25, 19.16], [-3.76, -8.38, 19.3], [-1.89, -7.84, 19.5], [5.69, -4.42, 21.09], [-2.0, -7.75, 21.3], [5.65, -4.26, 22.86], [-1.86, -9.8, 23.15], [-1.81, -7.81, 23.07], [-3.7, -8.24, 23.59], [5.79, -6.01, 23.66], [2.52, -6.0, 36.69], [6.65, -6.0, 36.13], [0.48, -8.02, 35.83], [4.38, -8.02, 35.25], [-1.81, -1.96, 35.3], [2.19, -6.0, 34.43], [-0.08, -6.0, 33.68], [3.95, -6.01, 32.91], [7.07, -6.01, 32.94], [1.74, -8.03, 32.14], [4.87, -8.03, 32.2], [-0.49, -6.03, 31.42], [-2.72, -1.95, 30.7], [1.29, -6.01, 29.89], [4.44, -6.01, 29.93], [-0.92, -8.03, 29.18], [2.21, -8.01, 29.12], [6.24, -8.01, 28.42], [4.01, -8.01, 27.65], [-1.38, -6.03, 26.93], [1.87, -6.06, 26.59], [5.71, -6.03, 26.09], [-0.54, -8.02, 25.95], [3.71, -8.03, 25.24], [2.52, -10.04, 36.69], [-2.74, -3.98, 36.13], [-8.91, -6.0, 35.83], [-5.01, -6.0, 35.25], [-1.81, -6.0, 35.3], [2.19, -10.04, 34.43], [-0.08, -10.04, 33.68], [-5.44, -3.99, 32.91], [-2.32, -3.99, 32.94], [-7.65, -6.01, 32.14], [-4.52, -6.01, 32.2], [-0.49, -10.06, 31.42], [-2.72, -5.99, 30.7], [1.31, -10.03, 29.9], [-4.94, -3.97, 29.92], [8.48, -6.0, 29.22], [-7.16, -6.0, 29.19], [-3.15, -6.02, 28.43], [-5.37, -6.03, 27.71], [-1.4, -10.05, 26.83], [1.89, -10.04, 26.82], [-3.72, -3.99, 26.16], [9.02, -6.0, 26.19], [-5.75, -5.99, 25.37], [2.52, -1.97, 36.69], [-2.74, -8.02, 36.13], [0.48, -3.98, 35.83], [4.38, -3.98, 35.25], [-1.81, -10.03, 35.3], [2.19, -1.97, 34.43], [-0.08, -1.97, 33.68], [-5.44, -8.03, 32.91], [-2.32, -8.02, 32.94], [1.74, -3.99, 32.14], [4.87, -3.99, 32.2], [-0.49, -1.99, 31.42], [-2.72, -10.02, 30.7], [1.29, -1.97, 29.9], [-4.95, -8.02, 29.94], [-0.93, -3.98, 29.17], [2.17, -4.0, 29.13], [-3.13, -10.04, 28.41], [4.01, -3.99, 27.73], [-1.41, -1.95, 26.84], [1.88, -1.93, 26.76], [-3.69, -8.01, 25.95], [-0.57, -4.01, 25.98], [3.68, -4.0, 25.49]], "relaxed_positions_A": [[-3.76, -4.01, 6.51], [3.76, -7.83, 6.65], [5.63, -8.27, 6.89], [5.63, -6.28, 6.77], [-3.76, -5.75, 7.16], [5.63, -8.37, 8.68], [-3.76, -5.62, 8.95], [5.63, -8.22, 10.47], [3.75, -7.7, 10.66], [-3.75, -5.76, 10.8], [5.63, -6.11, 11.02], [-3.76, -3.94, 11.05], [5.63, -8.06, 12.75], [-3.75, -5.88, 12.78], [5.63, -6.23, 12.99], [-5.63, -4.3, 13.16], [-3.75, -3.77, 13.36], [5.63, -6.39, 14.82], [-3.75, -3.63, 15.15], [5.63, -6.24, 16.6], [-3.75, -5.72, 16.81], [-3.75, -3.78, 16.98], [-5.63, -4.13, 17.19], [5.63, -8.01, 17.22], [5.64, -6.08, 18.93], [-3.76, -3.9, 18.94], [-5.62, -4.24, 19.17], [3.76, -8.35, 19.27], [5.63, -7.84, 19.54], [-5.57, -4.22, 21.03], [5.61, -7.7, 21.34], [-5.64, -4.24, 22.82], [-3.76, -3.73, 23.39], [5.75, -7.79, 23.14], [3.73, -8.11, 23.32], [-5.71, -6.05, 23.1], [-0.0, -4.01, 6.51], [-1.88, -1.78, 6.65], [0.0, -2.21, 6.89], [0.0, -0.22, 6.77], [-0.0, -5.75, 7.16], [-0.0, -2.32, 8.68], [-0.0, -5.62, 8.95], [-0.0, -2.17, 10.47], [-1.88, -1.65, 10.66], [0.0, -5.76, 10.8], [0.0, -0.05, 11.02], [-0.0, -3.94, 11.05], [0.0, -2.0, 12.75], [0.0, -5.88, 12.78], [0.0, -0.18, 12.99], [-1.88, -4.3, 13.16], [0.0, -3.77, 13.36], [0.0, -0.33, 14.82], [0.0, -3.63, 15.15], [0.0, -0.19, 16.6], [0.0, -5.72, 16.81], [0.0, -3.78, 16.98], [-1.88, -4.13, 17.19], [0.0, -1.96, 17.22], [0.01, -0.02, 18.88], [-0.01, -3.91, 18.95], [-1.89, -4.25, 19.18], [-1.89, -2.31, 19.32], [0.0, -1.79, 19.47], [-1.99, -4.38, 21.03], [0.02, -1.64, 21.24], [-1.88, -4.28, 22.82], [-0.01, -3.75, 22.97], [-0.01, -1.78, 23.02], [-1.84, -2.16, 23.25], [-1.9, -6.03, 23.38], [3.75, -4.01, 6.51], [1.88, -1.78, 6.65], [-5.63, -8.27, 6.89], [-5.63, -6.28, 6.77], [3.75, -5.75, 7.16], [-5.63, -8.37, 8.68], [3.75, -5.62, 8.95], [-5.64, -8.22, 10.47], [1.88, -1.65, 10.66], [3.75, -5.76, 10.8], [-5.63, -6.11, 11.02], [3.75, -3.94, 11.05], [-5.63, -8.06, 12.75], [3.75, -5.88, 12.78], [-5.63, -6.23, 12.99], [1.88, -4.3, 13.16], [3.75, -3.77, 13.36], [-5.63, -6.39, 14.82], [3.75, -3.63, 15.15], [-5.63, -6.24, 16.6], [3.75, -5.72, 16.81], [3.75, -3.78, 16.98], [1.88, -4.13, 17.19], [-5.63, -8.01, 17.22], [-5.63, -6.06, 18.94], [3.76, -3.92, 18.96], [1.88, -4.26, 19.17], [1.88, -2.34, 19.31], [-5.63, -7.85, 19.5], [1.85, -4.48, 21.0], [-5.58, -7.78, 21.28], [1.85, -4.3, 22.78], [3.76, -3.74, 22.87], [-5.72, -7.88, 23.1], [1.83, -2.22, 23.31], [1.75, -6.01, 23.51], [1.88, -10.06, 6.51], [0.0, -7.83, 6.65], [1.88, -8.27, 6.89], [1.88, -6.28, 6.77], [-7.51, -5.75, 7.16], [1.88, -8.37, 8.68], [-7.51, -5.62, 8.95], [1.87, -8.22, 10.47], [-0.0, -7.7, 10.66], [-7.51, -5.76, 10.8], [1.88, -6.11, 11.02], [1.88, -9.99, 11.05], [1.88, -8.06, 12.75], [-7.51, -5.88, 12.78], [1.88, -6.23, 12.99], [0.0, -10.35, 13.16], [1.88, -9.82, 13.36], [1.88, -6.39, 14.82], [1.88, -9.68, 15.15], [1.88, -6.24, 16.6], [-7.51, -5.72, 16.81], [1.88, -9.84, 16.98], [0.0, -10.19, 17.19], [1.88, -8.01, 17.22], [1.87, -6.08, 18.88], [1.88, -9.95, 18.95], [0.0, -10.3, 19.15], [-0.0, -8.36, 19.33], [1.88, -7.84, 19.49], [0.01, -10.46, 20.97], [1.95, -7.66, 21.27], [0.01, -10.33, 22.74], [1.88, -9.78, 23.16], [1.79, -7.78, 23.05], [0.01, -8.22, 23.1], [0.04, -12.08, 23.3], [-1.88, -10.06, 6.51], [-3.75, -7.83, 6.65], [-1.88, -8.27, 6.89], [-1.88, -6.28, 6.77], [7.51, -5.75, 7.16], [-1.88, -8.37, 8.68], [7.51, -5.62, 8.95], [-1.88, -8.22, 10.47], [-3.76, -7.7, 10.66], [7.51, -5.76, 10.8], [-1.88, -6.11, 11.02], [-1.88, -9.99, 11.05], [-1.88, -8.06, 12.75], [7.51, -5.88, 12.78], [-1.88, -6.23, 12.99], [5.63, -4.3, 13.16], [-1.88, -9.82, 13.36], [-1.88, -6.39, 14.82], [-1.88, -9.68, 15.15], [-1.88, -6.24, 16.6], [7.51, -5.72, 16.81], [-1.88, -9.84, 16.98], [5.63, -4.13, 17.19], [-1.88, -8.01, 17.22], [-1.88, -6.08, 18.92], [-1.87, -9.96, 18.94], [5.64, -4.26, 19.2], [-3.76, -8.4, 19.29], [-1.89, -7.85, 19.52], [5.72, -4.44, 21.08], [-1.99, -7.75, 21.3], [5.66, -4.26, 22.87], [-1.85, -9.79, 23.16], [-1.8, -7.83, 23.11], [-3.74, -8.27, 23.55], [5.77, -6.01, 23.64], [2.48, -6.02, 36.67], [6.61, -6.01, 36.11], [0.44, -8.03, 35.81], [4.34, -8.03, 35.23], [-1.85, -1.98, 35.28], [2.15, -6.02, 34.41], [-0.12, -6.02, 33.66], [3.91, -6.02, 32.89], [7.03, -6.02, 32.92], [1.7, -8.04, 32.12], [4.83, -8.04, 32.18], [-0.53, -6.04, 31.4], [-2.76, -1.96, 30.68], [1.26, -6.04, 29.84], [4.43, -6.03, 29.94], [-0.96, -8.04, 29.14], [2.21, -8.03, 29.09], [6.25, -8.04, 28.39], [4.01, -8.02, 27.64], [-1.49, -6.02, 26.77], [1.84, -6.07, 26.64], [5.7, -6.03, 26.11], [-0.55, -8.03, 25.99], [3.69, -8.03, 25.24], [2.48, -10.05, 36.67], [-2.78, -4.0, 36.11], [-8.95, -6.02, 35.81], [-5.05, -6.02, 35.23], [-1.85, -6.01, 35.28], [2.15, -10.05, 34.41], [-0.12, -10.05, 33.66], [-5.48, -4.01, 32.89], [-2.36, -4.0, 32.92], [-7.69, -6.02, 32.12], [-4.56, -6.02, 32.18], [-0.53, -10.08, 31.4], [-2.76, -6.0, 30.68], [1.27, -10.04, 29.85], [-4.96, -3.99, 29.93], [8.43, -6.02, 29.19], [-7.2, -6.02, 29.16], [-3.14, -6.02, 28.41], [-5.39, -6.03, 27.73], [-1.47, -10.08, 26.68], [1.86, -10.04, 26.8], [-3.72, -3.99, 26.16], [9.01, -6.02, 26.2], [-5.77, -6.01, 25.48], [2.48, -1.98, 36.67], [-2.78, -8.03, 36.11], [0.44, -4.0, 35.81], [4.34, -4.0, 35.23], [-1.85, -10.05, 35.28], [2.15, -1.98, 34.41], [-0.12, -1.98, 33.66], [-5.48, -8.04, 32.89], [-2.36, -8.04, 32.92], [1.7, -4.0, 32.12], [4.83, -4.01, 32.18], [-0.53, -2.0, 31.4], [-2.76, -10.04, 30.68], [1.27, -1.99, 29.87], [-4.95, -8.03, 29.94], [-0.96, -4.0, 29.15], [2.17, -4.02, 29.12], [-3.11, -10.05, 28.39], [4.01, -4.02, 27.75], [-1.46, -1.97, 26.73], [1.83, -1.98, 26.8], [-3.72, -8.05, 26.01], [-0.54, -4.01, 26.02], [3.64, -4.04, 25.52]], "largest_force_eV_per_A": 0.036}, "run_times": ["structure search with the learned potential PET-MAD and D3 (252 atoms): 709 s on 16 vCPUs (AMD EPYC).", "r²SCAN+rVV10 potentials and edges of a bulk crystal in our DFT code (12 atoms): 6 s on 16 vCPUs (AMD EPYC).", "HSE06 band edges of a bulk crystal in our DFT code (12 atoms): 10 s on 16 vCPUs (AMD EPYC).", "r²SCAN+rVV10 relaxation of a slab in our DFT code, 3 runs (72 to 252 atoms): 68 to 1,092 s each on 16 vCPUs (AMD EPYC).", "r²SCAN+rVV10 single point of a slab in our DFT code (252 atoms): 518 s on 60 vCPUs (Intel Xeon).", "r²SCAN+rVV10 single point of a slab in our DFT code, 2 runs (72 to 180 atoms): 53 to 192 s each on 16 vCPUs (AMD EPYC)."]}